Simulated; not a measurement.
{"formula": "(H3O)VF6", "space_group": "P-1", "property": "Bader charges", "method": {"name": "r²SCAN+rVV10, with Bader's analysis of the density", "program": "our DFT code", "known_error": "In our tests on over 100 crystals, our DFT code's and VASP's mean charges of an element differed by 0.01 e in the median, and by about 0.3 e at most, in perchlorates, where our DFT code's match a calculation with all the electrons."}, "notes": ["Sites are numbered by element in the order of the structure's list, and are given only where an element's atoms differ by 0.05 e or more.", "A Bader charge is not an oxidation state: in a salt it's usually smaller, and in an alloy it also counts how the atoms share the space.", "Our own script averages the atoms' charges, and gives any maximum of the density on a bond between two like atoms of a non-metal or metalloid to those atoms.", "The remaining notes are on the crystal's structure and ground state.", "In a wide-gap oxide of Ti, V, Nb, Ta, Mo or W, the gap in r²SCAN+rVV10 is typically 0 to 15% below the measured edge of absorption, by our tests."], "caution": "The crystal's structure or ground state is in some doubt; see the notes after the results.", "structure": {"cell": {"a": 4.709, "b": 6.389, "c": 7.386, "alpha": 87.65, "beta": 86.43, "gamma": 78.79}, "sites": [["V", "2i", 0.0208, 0.2418, 0.2417], ["O", "2i", 0.4818, 0.2637, 0.7445], ["H", "2i", 0.3743, 0.6406, 0.2619], ["H", "2i", 0.4232, 0.2289, 0.8732], ["H", "2i", 0.4401, 0.8686, 0.3233], ["F", "2i", 0.0787, 1.0022, 0.799], ["F", "2i", 0.2494, 0.6955, 0.5871], ["F", "2i", 0.1993, 0.6263, 0.9265], ["F", "2i", 0.1533, 0.48, 0.2857], ["F", "2i", 0.3211, 0.1808, 0.0714], ["F", "2i", 0.2715, 0.0952, 0.4008]], "relaxed_in": "r²SCAN+rVV10", "starting_structure": "a guess, made by putting other elements into another crystal's structure, and relaxing or resizing it with learned potentials"}, "values": {"mean_charges_e": {"V": 2.64, "O": -1.22, "H": 0.7, "F": -0.58}, "charges_of_unlike_sites_e": {"F1": -0.55, "F2": -0.54, "F3": -0.55, "F4": -0.61, "F5": -0.64, "F6": -0.62}, "mean_basin_volumes_Å3": {"V": 5.7, "O": 15.6, "H": 1.2, "F": 13.9}}, "ground_state": {"method": "r²SCAN+rVV10", "program": "our DFT code", "energy_above_hull_meV_per_atom": 0, "magnetic_order": "none"}, "notes_on_the_results": {"notes": ["The remaining notes are on the crystal's structure and ground state.", "The crystal's relaxation moved far from the starting structure."]}, "run_times": {"this_property": ["Our DFT code, r²SCAN+rVV10 single point with Bader charges (22 atoms, 192 k-points): 26 s on 16 vCPUs (Intel Xeon)."]}}